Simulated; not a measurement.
{"formula": "Sc3TaO7", "space_group": "C222_1", "property": "Raman spectrum", "method": {"name": "harmonic modes at Γ, from force constants, Born charges and Raman tensors by perturbation theory in r²SCAN, with Placzek's formula for a powder's areas at 532 nm and 300 K, off resonance", "program": "The DFT code, with our own scripts for the modes, their symmetries and their areas", "known_error": "In our tests on 40 insulators, half of 110 measured Raman lines were met within 1.4%, and nine in ten within 7%; none of those crystals had an imaginary mode at Γ."}, "notes": ["Strongest means of largest area. Widths aren't calculated, and a narrow line may stand taller.", "A mode whose frequency is imaginary or zero has no Raman strength.", "Only a few kinds of bond are examined in naming a mode's motion, so it may also stretch others.", "Polar modes are given at their transverse frequencies, with only the Raman area that is scattered within about 15 cm⁻¹ of those. Their longitudinal and oblique waves scatter at other frequencies, and are left out of the lines, the total and the shares.", "A negative frequency is an imaginary one.", "Stability away from Γ wasn't calculated.", "The values leave out spin–orbit coupling.", "The remaining notes are on the crystal's structure and ground state.", "In a wide-gap oxide of Ti, V, Nb, Ta, Mo or W, the gap in r²SCAN is typically 0 to 15% below the measured edge of absorption, by our tests."], "caution": "Some of these results are doubtful; see the notes after them.", "structure": {"cell": {"a": 7.227, "b": 10.016, "c": 7.079}, "sites": [["Sc", "4a", 0.0466, 0, 0], ["Sc", "8c", 0.2302, 0.2649, 0.2396], ["Ta", "4a", 0.5034, 0, 0], ["O", "4b", 0, 0.1453, 0.25], ["O", "4b", 0, 0.417, 0.25], ["O", "4b", 0, 0.8743, 0.25], ["O", "8c", 0.1805, 0.367, 0.943], ["O", "8c", 0.2148, 0.3749, 0.5269]], "relaxed_in": "r²SCAN", "starting_structure": "a guess, made by putting other elements into another crystal's structure, and relaxing or resizing it with learned potentials"}, "values": {"lines_allowed_by_symmetry": 63, "strongest_line_cm-1": null, "strongest_line_percent_of_area": null, "strongest_line_efficiency_1e-9_per_cm_per_sr": null, "total_efficiency_1e-9_per_cm_per_sr": null, "lines": [{"frequency_cm-1": -59, "symmetry": "B1", "area_percent_of_strongest": null, "kinetic_energy_and_motion": "Sc 73%, O 23%"}, {"frequency_cm-1": 97, "symmetry": "B1", "area_percent_of_strongest": null, "kinetic_energy_and_motion": "O 67%, Sc 17%, Ta 16%"}, {"frequency_cm-1": 104, "symmetry": "B2", "area_percent_of_strongest": null, "kinetic_energy_and_motion": "Sc 60%, O 26%"}, {"frequency_cm-1": 107, "symmetry": "B1", "area_percent_of_strongest": null, "kinetic_energy_and_motion": "O 48%, Ta 40%"}, {"frequency_cm-1": 112, "symmetry": "A", "area_percent_of_strongest": null, "kinetic_energy_and_motion": "Ta 65%, O 29%"}, {"frequency_cm-1": 130, "symmetry": "B1", "area_percent_of_strongest": null, "kinetic_energy_and_motion": "Ta 60%, Sc 24%, O 16%"}, {"frequency_cm-1": 139, "symmetry": "B2", "area_percent_of_strongest": null, "kinetic_energy_and_motion": "O 59%, Sc 25%, Ta 16%"}, {"frequency_cm-1": 145, "symmetry": "B3", "area_percent_of_strongest": null, "kinetic_energy_and_motion": "Sc 61%, Ta 26%"}, {"frequency_cm-1": 163, "symmetry": "A", "area_percent_of_strongest": null, "kinetic_energy_and_motion": "Sc 78%, O 16%"}, {"frequency_cm-1": 172, "symmetry": "B1", "area_percent_of_strongest": null, "kinetic_energy_and_motion": "Sc 83%, O 15%"}, {"frequency_cm-1": 174, "symmetry": "B3", "area_percent_of_strongest": null, "kinetic_energy_and_motion": "Sc 59%, O 40%"}, {"frequency_cm-1": 184, "symmetry": "B2", "area_percent_of_strongest": null, "kinetic_energy_and_motion": "Ta 50%, O 36%"}, {"frequency_cm-1": 190, "symmetry": "B1", "area_percent_of_strongest": null, "kinetic_energy_and_motion": "Sc 87%"}, {"frequency_cm-1": 207, "symmetry": "B3", "area_percent_of_strongest": null, "kinetic_energy_and_motion": "O 64%, Sc 36%"}, {"frequency_cm-1": 215, "symmetry": "A", "area_percent_of_strongest": null, "kinetic_energy_and_motion": "Sc 65%, O 34%"}, {"frequency_cm-1": 222, "symmetry": "B3", "area_percent_of_strongest": null, "kinetic_energy_and_motion": "O 66%, Sc 33%"}, {"frequency_cm-1": 223, "symmetry": "B1", "area_percent_of_strongest": null, "kinetic_energy_and_motion": "O 84%"}, {"frequency_cm-1": 227, "symmetry": "B2", "area_percent_of_strongest": null, "kinetic_energy_and_motion": "O 68%, Sc 31%"}, {"frequency_cm-1": 230, "symmetry": "A", "area_percent_of_strongest": null, "kinetic_energy_and_motion": "O 51%, Sc 47%"}, {"frequency_cm-1": 234, "symmetry": "B2", "area_percent_of_strongest": null, "kinetic_energy_and_motion": "Sc 34%, O 34%, Ta 32%"}, {"frequency_cm-1": 241, "symmetry": "B1", "area_percent_of_strongest": null, "kinetic_energy_and_motion": "Sc 80%, O 18%"}, {"frequency_cm-1": 258, "symmetry": "B1", "area_percent_of_strongest": null, "kinetic_energy_and_motion": "O 55%, Sc 37%"}, {"frequency_cm-1": 260, "symmetry": "A", "area_percent_of_strongest": null, "kinetic_energy_and_motion": "O 57%, Sc 33%"}, {"frequency_cm-1": 267, "symmetry": "B2", "area_percent_of_strongest": null, "kinetic_energy_and_motion": "Sc 59%, O 39%"}, {"frequency_cm-1": 271, "symmetry": "B3", "area_percent_of_strongest": null, "kinetic_energy_and_motion": "O 70%, Sc 30%"}, {"frequency_cm-1": 283, "symmetry": "B1", "area_percent_of_strongest": null, "kinetic_energy_and_motion": "O 82%, Sc 17%"}, {"frequency_cm-1": 284, "symmetry": "B3", "area_percent_of_strongest": null, "kinetic_energy_and_motion": "O 63%, Sc 26%"}, {"frequency_cm-1": 300, "symmetry": "B2", "area_percent_of_strongest": null, "kinetic_energy_and_motion": "O 59%, Sc 40%"}, {"frequency_cm-1": 305, "symmetry": "A", "area_percent_of_strongest": null, "kinetic_energy_and_motion": "Sc 78%, O 22%"}, {"frequency_cm-1": 308, "symmetry": "B1", "area_percent_of_strongest": null, "kinetic_energy_and_motion": "O 84%, Sc 15%"}, {"frequency_cm-1": 316, "symmetry": "A", "area_percent_of_strongest": null, "kinetic_energy_and_motion": "O 55%, Sc 45%"}, {"frequency_cm-1": 319, "symmetry": "B3", "area_percent_of_strongest": null, "kinetic_energy_and_motion": "O 75%, Sc 25%"}, {"frequency_cm-1": 327, "symmetry": "B3", "area_percent_of_strongest": null, "kinetic_energy_and_motion": "O 94%"}, {"frequency_cm-1": 332, "symmetry": "B3", "area_percent_of_strongest": null, "kinetic_energy_and_motion": "O 69%, Sc 25%"}, {"frequency_cm-1": 335, "symmetry": "B2", "area_percent_of_strongest": null, "kinetic_energy_and_motion": "Sc 60%, O 37%"}, {"frequency_cm-1": 343, "symmetry": "A", "area_percent_of_strongest": null, "kinetic_energy_and_motion": "O 65%, Sc 21%"}, {"frequency_cm-1": 345, "symmetry": "B1", "area_percent_of_strongest": null, "kinetic_energy_and_motion": "O 90%"}, {"frequency_cm-1": 354, "symmetry": "B2", "area_percent_of_strongest": null, "kinetic_energy_and_motion": "Sc 48%, O 45%"}, {"frequency_cm-1": 356, "symmetry": "A", "area_percent_of_strongest": null, "kinetic_energy_and_motion": "O 84%, Sc 16%"}, {"frequency_cm-1": 392, "symmetry": "B1", "area_percent_of_strongest": null, "kinetic_energy_and_motion": "O 97%"}, {"frequency_cm-1": 405, "symmetry": "B2", "area_percent_of_strongest": null, "kinetic_energy_and_motion": "O 70%, Sc 28%"}, {"frequency_cm-1": 427, "symmetry": "B2", "area_percent_of_strongest": null, "kinetic_energy_and_motion": "O 65%, Sc 20%"}, {"frequency_cm-1": 429, "symmetry": "B3", "area_percent_of_strongest": null, "kinetic_energy_and_motion": "O 70%, Sc 29%"}, {"frequency_cm-1": 440, "symmetry": "A", "area_percent_of_strongest": null, "kinetic_energy_and_motion": "O 94%"}, {"frequency_cm-1": 461, "symmetry": "B3", "area_percent_of_strongest": null, "kinetic_energy_and_motion": "O 70%, Sc 23%"}, {"frequency_cm-1": 462, "symmetry": "B2", "area_percent_of_strongest": null, "kinetic_energy_and_motion": "O 71%, Sc 25%"}, {"frequency_cm-1": 490, "symmetry": "B1", "area_percent_of_strongest": null, "kinetic_energy_and_motion": "O 98%"}, {"frequency_cm-1": 493, "symmetry": "A", "area_percent_of_strongest": null, "kinetic_energy_and_motion": "O 98%"}, {"frequency_cm-1": 495, "symmetry": "B3", "area_percent_of_strongest": null, "kinetic_energy_and_motion": "O 93%"}, {"frequency_cm-1": 497, "symmetry": "B1", "area_percent_of_strongest": null, "kinetic_energy_and_motion": "O 97%"}, {"frequency_cm-1": 515, "symmetry": "B2", "area_percent_of_strongest": null, "kinetic_energy_and_motion": "O 76%, Sc 19%"}, {"frequency_cm-1": 548, "symmetry": "B3", "area_percent_of_strongest": null, "kinetic_energy_and_motion": "O 93%"}, {"frequency_cm-1": 557, "symmetry": "B1", "area_percent_of_strongest": null, "kinetic_energy_and_motion": "O 95%; stretches Ta–O"}, {"frequency_cm-1": 564, "symmetry": "A", "area_percent_of_strongest": null, "kinetic_energy_and_motion": "O 98%"}, {"frequency_cm-1": 602, "symmetry": "A", "area_percent_of_strongest": null, "kinetic_energy_and_motion": "O 97%; stretches Ta–O"}, {"frequency_cm-1": 622, "symmetry": "B2", "area_percent_of_strongest": null, "kinetic_energy_and_motion": "O 94%; stretches Ta–O"}, {"frequency_cm-1": 671, "symmetry": "B3", "area_percent_of_strongest": null, "kinetic_energy_and_motion": "O 98%; stretches Ta–O"}, {"frequency_cm-1": 735, "symmetry": "B1", "area_percent_of_strongest": null, "kinetic_energy_and_motion": "O 98%; stretches Ta–O"}, {"frequency_cm-1": 736, "symmetry": "B2", "area_percent_of_strongest": null, "kinetic_energy_and_motion": "O 97%; stretches Ta–O"}, {"frequency_cm-1": 752, "symmetry": "B3", "area_percent_of_strongest": null, "kinetic_energy_and_motion": "O 99%; stretches Ta–O"}, {"frequency_cm-1": 779, "symmetry": "B1", "area_percent_of_strongest": null, "kinetic_energy_and_motion": "O 98%; stretches Ta–O"}, {"frequency_cm-1": 851, "symmetry": "A", "area_percent_of_strongest": null, "kinetic_energy_and_motion": "O 99%; stretches Ta–O"}, {"frequency_cm-1": 948, "symmetry": "B3", "area_percent_of_strongest": null, "kinetic_energy_and_motion": "O 99%; stretches Ta–O"}], "optical_modes_by_where_symmetry_allows_them": {"Raman": "14A", "Raman and infrared": "18B1 + 15B2 + 16B3"}, "mean_electronic_permittivity": 4.69}, "ground_state": {"method": "r²SCAN", "program": "dft", "energy_above_hull_meV_per_atom": 95, "magnetic_order": "none"}, "notes_on_the_results": {"notes": ["By the unsettled areas, the line of largest area above 50 cm⁻¹, at 851 cm⁻¹ and of symmetry A, has an efficiency of 120 × 10⁻⁹ per cm and steradian, and 12% of the area of all the transverse lines above 50 cm⁻¹. Together, they have 992 × 10⁻⁹ per cm and steradian.", "The line at 308 cm⁻¹ is 71% as strong as the strongest, so the calculation's error could make them change places.", "No strongest line or area counts as a value, since the structure is unstable as calculated.", "In the vibration at 851 cm⁻¹, with the largest move of an atom taken as 0.1 Å, the first-order changes of length include +0.01 to +0.10 Å for Ta–O (1.89 to 2.02 Å long, and changing most at 1.89) and −0.09 to 0.00 Å for Sc–O (2.05 to 2.36 Å long, and changing most at 2.06).", "For the three strongest lines by the unsettled areas, the sites with at least 15% of the kinetic energy are: O4 (72%) and O5 (27%) in the A line at 851 cm⁻¹; O3 (46%), O5 (19%) and Sc1 (15%) in the B1 line at 308 cm⁻¹; O1 (30%), Sc2 (22%) and O3 (18%) in the B3 line at 332 cm⁻¹. An element's sites are numbered in the structure's order.", "An imaginary frequency means that in r²SCAN the crystal would distort along that vibration. Moving the atoms along the vibration at 59i cm⁻¹ would lower the space group to P2_1.", "The remaining notes are on the crystal's structure and ground state.", "Learned potentials relaxed some other structures of this formula and put them higher, and DFT didn't calculate them, so one may still be lower."]}, "run_times": {"this_property": ["r²SCAN DFPT Γ-point phonons, permittivity and Born charges with their ground state (22 atoms, 48 k-points, further k-points of its own for the field's response): 62 s on 16 vCPUs (AMD EPYC).", "r²SCAN DFPT Raman tensors and χ⁽²⁾ with their ground state (22 atoms, 3×3×3 k-mesh, 100-point k-mesh for the density and further k-points of its own for the field's response): 2.6 min on 16 vCPUs (AMD EPYC).", "Together these used 58 vCPU-minutes."]}}